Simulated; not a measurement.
{"series": "O replaced by 2 Cl, on a rearranged form of bare β-Ga₂O₃(010)", "what_changes": "the coverage", "about": "These values are gathered from the members' own records, and the series may have further members that aren't given here. A pair of members is compared in the methods that have both. The methods disagree on it if two put it in opposite orders, each by more than any stated margin, and it's otherwise too close to tell if one is within that margin. Signs are counted likewise. A percentage is null where the mean size is within the margin. Agreement between methods doesn't show that they're right.", "quantities": [{"quantity": "the mean energy of O(surface) + 2 HCl(g) → 2 Cl(surface) + H₂O(g), in eV", "methods_and_checks": ["r²SCAN+rVV10, on the lowest structures that a search on learned potentials and DFT's relaxations found. A mean or a change counts from the starting surface. RPBE, rev-vdW-DF2 and HSE06 are single points on the r²SCAN+rVV10 structures and lattice, and of those only rev-vdW-DF2 has dispersion. The cell keeps the untreated lattice, so a modified layer can be strained. Energies have no zero-point, thermal or spin–orbit terms, and none is a barrier. These values haven't been checked against measurements. The starting surface is a rearranged form, which a search with nothing added found below the surface as it was first made."], "members": [{"member": "0.7 per nm², or 1/2 for each (1×1) cell of the unreconstructed face", "note": "Back bonds broken in the cell, besides those of the atoms that were exchanged: 5. Added atoms that lie beneath a neighbour: 0. Atoms other than H, N, O, S and halogens that lie over 1.2 Å from the starting places that they best match: 1 Ga (up to 1.3 Å). New bonds among the surface's own atoms: 2 Ga–O.", "r²SCAN+rVV10": -3.03, "RPBE": -2.05, "rev-vdW-DF2": -2.58, "HSE06": -2.78}, {"member": "2.9 per nm², or 2 for each (1×1) cell of the unreconstructed face", "note": "Back bonds broken in the cell, besides those of the atoms that were exchanged: 3. Added atoms that lie beneath a neighbour: 0. Atoms other than H, N, O, S and halogens that lie over 1.2 Å from the starting places that they best match: 2 Ga (up to 2.8 Å). New bonds among the surface's own atoms: 1 Ga–O. A structure with no broken back bond, and no added atom beneath a neighbour, is within 0.01 eV for each added atom, which is too near to rank.", "r²SCAN+rVV10": -2.42, "RPBE": -1.51, "rev-vdW-DF2": -2.1, "HSE06": -2.12}, {"member": "5.1 per nm², or 7/2 for each (1×1) cell of the unreconstructed face", "note": "Back bonds broken in the cell, besides those of the atoms that were exchanged: 4. Added atoms that lie beneath a neighbour: 0. Atoms other than H, N, O, S and halogens that lie over 1.2 Å from the starting places that they best match: 3 Ga (up to 4.7 Å). New bonds among the surface's own atoms: 3 Ga–O.", "r²SCAN+rVV10": -1.96, "RPBE": -1.13, "rev-vdW-DF2": -1.73, "HSE06": -1.65}, {"member": "7.3 per nm², or 5 for each (1×1) cell of the unreconstructed face", "note": "Back bonds broken in the cell, besides those of the atoms that were exchanged: 4. Added atoms that lie beneath a neighbour: 2. Atoms other than H, N, O, S and halogens that lie over 1.2 Å from the starting places that they best match: 3 Ga (up to 6.0 Å; 3 lifted by over 1.5 Å, and at most 4.0). New bonds among the surface's own atoms: 1 Ga–O. These changes count from the rearranged start. Of the back bonds of the surface as it was first made it breaks fewer (3), so some may only undo that rearrangement.", "r²SCAN+rVV10": -1.54, "RPBE": -0.92, "rev-vdW-DF2": -1.38, "HSE06": -1.32}], "agreement": {"margin": 0.03, "all methods": {"on_each_member's_sign": {"agree": 4, "disagree": 0}, "on_each_pair's_order": {"agree": 6, "disagree": 0}}, "RPBE against r²SCAN+rVV10": {"on_each_member's_sign": {"agree": 4, "disagree": 0}, "on_each_pair's_order": {"agree": 6, "disagree": 0}, "mean_difference": 0.835, "mean_absolute_difference_as_percent_of_the_mean_size": 37.3, "mean_absolute_difference_in_changes_between_members_as_percent_of_their_mean_size": 23.5}, "rev-vdW-DF2 against r²SCAN+rVV10": {"on_each_member's_sign": {"agree": 4, "disagree": 0}, "on_each_pair's_order": {"agree": 6, "disagree": 0}, "mean_difference": 0.29, "mean_absolute_difference_as_percent_of_the_mean_size": 13.0, "mean_absolute_difference_in_changes_between_members_as_percent_of_their_mean_size": 19.5}, "HSE06 against r²SCAN+rVV10": {"on_each_member's_sign": {"agree": 4, "disagree": 0}, "on_each_pair's_order": {"agree": 6, "disagree": 0}, "mean_difference": 0.27, "mean_absolute_difference_as_percent_of_the_mean_size": 12.1, "mean_absolute_difference_in_changes_between_members_as_percent_of_their_mean_size": 6.5}}}, {"quantity": "the rise of the vacuum level over the slab's inside, in eV", "methods_and_checks": ["r²SCAN+rVV10, on the lowest structures that a search on learned potentials and DFT's relaxations found. A mean or a change counts from the starting surface. RPBE, rev-vdW-DF2 and HSE06 are single points on the r²SCAN+rVV10 structures and lattice, and of those only rev-vdW-DF2 has dispersion. The cell keeps the untreated lattice, so a modified layer can be strained. Energies have no zero-point, thermal or spin–orbit terms, and none is a barrier. These values haven't been checked against measurements. The starting surface is a rearranged form, which a search with nothing added found below the surface as it was first made. A rebuilt layer's shift of levels depends on the structure that its search ended in, which all the methods share. In 76 such layers a second search moved it by a mean 22% (0.24 eV) in r²SCAN+rVV10, and by up to 2 eV, with a change of sign. It moved 78 plain overlayers' shifts by a mean 4%, and seven of those by 0.05 to 0.5 eV."], "members": [{"member": "0.7 per nm², or 1/2 for each (1×1) cell of the unreconstructed face", "r²SCAN+rVV10": -0.77, "RPBE": -0.71, "rev-vdW-DF2": -0.73, "HSE06": -0.79}, {"member": "2.9 per nm², or 2 for each (1×1) cell of the unreconstructed face", "r²SCAN+rVV10": -0.29, "RPBE": -0.24, "rev-vdW-DF2": -0.32, "HSE06": -0.29}, {"member": "5.1 per nm², or 7/2 for each (1×1) cell of the unreconstructed face", "r²SCAN+rVV10": 0.22, "RPBE": 0.26, "rev-vdW-DF2": 0.15, "HSE06": 0.24}, {"member": "7.3 per nm², or 5 for each (1×1) cell of the unreconstructed face", "r²SCAN+rVV10": 0.56, "RPBE": 0.61, "rev-vdW-DF2": 0.48, "HSE06": 0.61}], "agreement": {"margin": 0.03, "all methods": {"on_each_member's_sign": {"agree": 4, "disagree": 0}, "on_each_pair's_order": {"agree": 6, "disagree": 0}}, "RPBE against r²SCAN+rVV10": {"on_each_member's_sign": {"agree": 4, "disagree": 0}, "on_each_pair's_order": {"agree": 6, "disagree": 0}, "mean_difference": 0.05, "mean_absolute_difference_as_percent_of_the_mean_size": 10.9, "mean_absolute_difference_in_changes_between_members_as_percent_of_their_mean_size": 1.3}, "rev-vdW-DF2 against r²SCAN+rVV10": {"on_each_member's_sign": {"agree": 4, "disagree": 0}, "on_each_pair's_order": {"agree": 6, "disagree": 0}, "mean_difference": -0.035, "mean_absolute_difference_as_percent_of_the_mean_size": 12.0, "mean_absolute_difference_in_changes_between_members_as_percent_of_their_mean_size": 8.9}, "HSE06 against r²SCAN+rVV10": {"on_each_member's_sign": {"agree": 4, "disagree": 0}, "on_each_pair's_order": {"agree": 6, "disagree": 0}, "mean_difference": 0.0125, "mean_absolute_difference_as_percent_of_the_mean_size": 4.9, "mean_absolute_difference_in_changes_between_members_as_percent_of_their_mean_size": 5.1}}}, {"quantity": "the energy to take off GaCl₃(g), in eV", "methods_and_checks": ["r²SCAN+rVV10. Each value is one local removal from the lowest structure that a search found, with ligands from within 5 Å. What stays behind was only relaxed, so a value is an upper bound, and can jump by several eV between members with the atom that was within reach and how well its hole heals. All the methods share those structures, so their agreement doesn't make such a jump a trend in etching. None has been checked against a measurement. RPBE, rev-vdW-DF2 and HSE06 are single points on the r²SCAN+rVV10 structures and lattice, and of those only rev-vdW-DF2 has dispersion. The cell keeps the untreated lattice, so a modified layer can be strained. Energies have no zero-point, thermal or spin–orbit terms, and none is a barrier."], "members": [{"member": "2.9 per nm², or 2 for each (1×1) cell of the unreconstructed face", "note": "Bonds cut: 3 Ga–O and 4 Ga–Cl. It had 1 of its 3 ligands, and took 2 from other atoms.", "r²SCAN+rVV10": 3.81, "RPBE": 1.42, "rev-vdW-DF2": 3.07, "HSE06": 2.81}, {"member": "5.1 per nm², or 7/2 for each (1×1) cell of the unreconstructed face", "note": "Bonds cut: 1 Ga–O and 3 Ga–Cl. It had 3 of its 3 ligands, but by the net change it left 1 of those behind, and took 1 from other atoms.", "r²SCAN+rVV10": 2.29, "RPBE": 0.2, "rev-vdW-DF2": 1.88, "HSE06": 1.19}, {"member": "7.3 per nm², or 5 for each (1×1) cell of the unreconstructed face", "note": "Bonds cut: 3 Ga–Cl. It had 3 of its 3 ligands, but by the net change it left 1 of those behind, and took 1 from other atoms.", "r²SCAN+rVV10": 1.12, "RPBE": 0.23, "rev-vdW-DF2": 0.93, "HSE06": 0.61}], "agreement": {"margin": 0.03, "all methods": {"on_each_member's_sign": {"agree": 3, "disagree": 0}, "on_each_pair's_order": {"agree": 2, "disagree": 0, "too_close_to_tell": 1}}, "RPBE against r²SCAN+rVV10": {"on_each_member's_sign": {"agree": 3, "disagree": 0}, "on_each_pair's_order": {"agree": 2, "disagree": 0, "too_close_to_tell": 1}, "mean_difference": -1.79, "mean_absolute_difference_as_percent_of_the_mean_size": 74.4, "mean_absolute_difference_in_changes_between_members_as_percent_of_their_mean_size": 55.8}, "rev-vdW-DF2 against r²SCAN+rVV10": {"on_each_member's_sign": {"agree": 3, "disagree": 0}, "on_each_pair's_order": {"agree": 3, "disagree": 0}, "mean_difference": -0.447, "mean_absolute_difference_as_percent_of_the_mean_size": 18.6, "mean_absolute_difference_in_changes_between_members_as_percent_of_their_mean_size": 20.4}, "HSE06 against r²SCAN+rVV10": {"on_each_member's_sign": {"agree": 3, "disagree": 0}, "on_each_pair's_order": {"agree": 3, "disagree": 0}, "mean_difference": -0.87, "mean_absolute_difference_as_percent_of_the_mean_size": 36.1, "mean_absolute_difference_in_changes_between_members_as_percent_of_their_mean_size": 21.9}}}]}